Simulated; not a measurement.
{"formula": "PbAc3Ga5O14", "space_group": "P321", "property": "Bader charges", "method": {"name": "r²SCAN, with Bader's analysis of the density", "program": "our DFT code", "known_error": "In our tests on over 100 crystals, our DFT code's and VASP's mean charges of an element differed by 0.01 e in the median, and by about 0.3 e at most, in perchlorates, where our DFT code's match a calculation with all the electrons."}, "notes": ["Sites are numbered by element in the order of the structure's list, and are given only where an element's atoms differ by 0.05 e or more.", "A Bader charge is not an oxidation state: in a salt it's usually smaller, and in an alloy it also counts how the atoms share the space.", "Our own script averages the atoms' charges, and gives any maximum of the density on a bond between two like atoms of a non-metal or metalloid to those atoms.", "The values leave out spin–orbit coupling.", "The remaining notes are on the crystal's structure and ground state.", "The gap in r²SCAN is typically 20 to 30% too narrow, by our tests."], "values": {"mean_charges_e": {"Pb": 2.16, "Ga": 1.91, "Ac": 2.36, "O": -1.34}, "charges_of_unlike_sites_e": {"Ga1": 1.87, "Ga2": 1.94, "O1": -1.39, "O2": -1.29, "O3": -1.38}, "mean_basin_volumes_Å3": {"Pb": 13.4, "Ga": 8.6, "Ac": 22.0, "O": 14.6}}, "structure": {"cell": {"a": 8.468, "c": 5.27}, "sites": [["Pb", "1a", 0, 0, 0], ["Ga", "2d", "1/3", "2/3", 0.4742], ["Ga", "3f", 0.7513, 0, 0.5], ["Ac", "3e", 0.4309, 0, 0], ["O", "2d", "1/3", "2/3", 0.8173], ["O", "6g", 0.0922, 0.2341, 0.7528], ["O", "6g", 0.1531, 0.6938, 0.3146]], "relaxed_in": "r²SCAN", "starting_structure": "a guess, made by putting other elements into another crystal's structure, and relaxing or resizing it with learned potentials"}, "ground_state": {"method": "r²SCAN", "program": "our DFT code", "energy_above_hull_meV_per_atom": 0, "magnetic_order": "none"}, "run_times": {"this_property": ["Our DFT code, r²SCAN single point with Bader charges (23 atoms, 144 k-points): 1.9 min on 4 vCPUs (Intel Xeon)."]}}